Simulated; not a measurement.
{"property": "local vibrational modes of a defect", "host": "silicon", "formula": "Si", "defect": "B on a site of Si paired with an interstitial Cr", "symbol": "B_Si–Cr_i", "charge": "+1", "space_group_of_the_host": "Fd-3m", "series": ["Local modes of B on a site of Si paired with another defect, in silicon", "Local modes of B_Si–Cr_i in silicon, by charge", "Local modes of B_Si–Cr_i(+1) across hosts"], "method": "Every value is calculated by DFT, and not measured, in the plane-wave PAW program VASP 6.6.1, and is in the meta-GGA r²SCAN unless it's under another method's name. The cell has 216 sites, on the lattice of r²SCAN in our DFT code, with one mean-value k-point, a cutoff of 500 eV and the PAW files B_GW, Cr_pv and Si. Its charge has a uniform background, and its forces no correction for that. Each run began with a rough one in PBEsol, from neutral atoms, whose mismatch in charge can set off a BRMIX warning there. The form and spin that it starts from were the lowest at this charge in HSE06, in a search of many sites, shapes and spins in our DFT code, on an earlier build, in which this charge is stable for some Fermi levels. That leaves out states whose carrier spreads into the host's bands. Such a search misses a lower form in about 4% of cases. r²SCAN relaxed that start, and moved the light atom (B#1) by ±0.02 Å along three axes. The other force constants began as the perfect supercell's in r²SCAN, with guessed springs for new bonds. Those that a local mode needs were then calculated, by further moves along it, until at least 95% of it lay along calculated moves. That analysis is by our own code. To compare methods, r²SCAN, the screened hybrid HSE06 and the GGAs PBEsol and RPBE were each set to relax the defect in a cell of 64 sites with one k-point, and to move it there along the highest of those modes, up to three (only the highest of a degenerate set), allowing for a small change in their shape. All keep that one lattice. Each method's own would change its values. There is no dispersion term, spin–orbit coupling, temperature or zero-point expansion of the lattice.", "lab_check": "For modes of heavier atoms, r²SCAN passed a check against 45 measured lines in semiconductors, with none in an oxide. It found no mode for one. Its harmonic values of the rest were 2.0% off on average and 9% at worst, and its changes between defects in one host were 8% off, with the right sign in 269 of the 270 that were over 3%. HSE06 was about 2% off, and PBEsol and RPBE 3 to 4% too low. Over both H and heavier atoms, 45 isotope shifts were 4.6% off. Most of the measured lines were read in abstracts, reviews and tables, and no mode in a gap of the host's bands was among them.", "known_error": "In four defects in silicon, a 2×2×2 k-mesh changed the local modes in this cell by at most 1.3%. But it changed the two of H beside Pt by 6% and 25%, and H beside Ag didn't converge on it, so a defect with a deep level and a soft bond can be much further off. Harder PAW files at 950 eV changed 115 defects' modes by 0.5% on average and 7% at most. Moving every atom changed three defects' by at most 0.2%. A mode near a band's edge can count as local in one cell and not in another, and one can be missed if it's weakly localised, above all in a gap, or if it lies mostly on a displaced neighbour. Under 1,000 cm⁻¹ HSE06's values, which come from its forces, are now and then rough. ", "definitions": "A local mode here lies outside the perfect crystal's phonon bands (over 1% above their top, or in a gap and 2.5% clear of them), and has at least 30% of its kinetic energy on the light atoms and their neighbours. The defect's other atoms may have modes of their own, which are given apart, and only where they were calculated and lie over 2% above the bands. The point group is that of the atoms within about 3 Å of the defect, to 0.05 Å. Modes that it makes degenerate are given as one, at their mean, since the cell's shape and its k-points can split them, and can lower the point group too. Wavenumbers are harmonic unless they're called anharmonic, and are for each element's commonest isotope. Whether a mode shows in infrared absorption or Raman scattering isn't calculated. A light atom's force constants and own wavenumbers are with every other atom held, along its three principal axes, and aren't lines of a spectrum. Its quartiles are those of the wavenumbers among which its kinetic energy along that axis is shared once all atoms move. Inside the host's bands these are rough, since they rest mostly on the perfect crystal's force constants, and are no sharp lines. A small v is a vacancy.", "notes": ["In the search this charge was stable over less than 0.15 eV of Fermi levels in HSE06 and not stable in r²SCAN, so it may not occur in equilibrium.", "In r²SCAN an empty level lies only 0.13 eV above a filled one of the same spin, which can soften its modes too much."], "structure_in_r²SCAN": {"shape": "One B lies on a 4-fold site of Si, with 4 Si at 2.09 to 2.18 Å and 1 Cr at 2.22 Å. One Cr lies between the sites, with 1 B at 2.22 Å and 9 Si at 2.45 to 2.84 Å. Those two atoms are 2.22 Å apart.", "point_group": "Cs, but within 0.15 Å of C3v", "atoms_Å": {"B#1": "0.000 0.000 0.000", "Si#2": "1.190 -1.232 -1.189", "Si#3": "1.308 1.202 1.216", "Si#4": "-1.216 1.204 -1.307", "Si#5": "-1.240 -1.299 1.240", "Cr#6": "-1.263 1.323 1.264"}, "largest_force_left_eV/Å": 0.007}, "electrons_in_r²SCAN": {"net_spin_μB": 4, "moments_in_the_atoms'_spheres_μB": {"Cr#6": 3.24}, "least_gap_within_one_spin_at_the_k_point_eV": 0.13, "energies_of_other_net_spins_above_it_unrelaxed_with_64_sites_and_one_k_point_eV": {"2 μB": 0.55, "6 μB": 0.46}}, "top_of_the_host's_phonon_bands_in_r²SCAN": "519 cm⁻¹, from the force constants of a perfect cell of 216 sites.", "local_modes": [{"r²SCAN_wavenumber_cm⁻¹": 652, "degeneracy": 1, "lies": "26% above the host's phonon bands", "shares_of_its_kinetic_energy": {"B#1": 0.88, "Si#2": 0.09}, "moves_for_a_longest_of_1": {"B#1": "-0.56 0.62 0.56", "Si#2": "0.11 -0.12 -0.11", "Cr#6": "0.03 -0.04 -0.03"}, "changes_of_bonds_with_those_moves": {"B#1–Si#2": 1.2, "B#1–Si#3": -0.35, "B#1–Si#4": -0.35, "B#1–Si#5": -0.29, "B#1–Cr#6": -1.06}, "direction_of_B#1's_move": "3° from a ⟨111⟩ direction", "isotopes_in_r²SCAN": [{"change": "¹⁰B in place of ¹¹B at B#1", "wavenumber_cm⁻¹": 680, "shift_cm⁻¹": 28.0}, {"change": "³⁰Si in place of ²⁸Si at Si#2", "wavenumber_cm⁻¹": 650, "shift_cm⁻¹": -1.9}], "by_method_with_64_sites_and_one_k_point_cm⁻¹": {"r²SCAN": 648, "HSE06": 665, "PBEsol": 641, "RPBE": 649}, "methods'_range_as_%_of_their_mean": 3.7}, {"r²SCAN_wavenumber_cm⁻¹": 528, "degeneracy": 1, "lies": "2% above the host's phonon bands", "shares_of_its_kinetic_energy": {"B#1": 0.59, "Si#3": 0.12, "Si#4": 0.1, "Si#5": 0.03}, "moves_for_a_longest_of_1": {"B#1": "-0.72 -0.02 -0.69", "Si#2": "0.08 0.00 0.07", "Si#3": "0.24 0.03 0.15", "Si#4": "0.14 -0.02 0.22", "Si#5": "0.10 0.00 0.09"}, "changes_of_bonds_with_those_moves": {"B#1–Si#3": 1.09, "B#1–Si#4": -1.04}, "direction_of_B#1's_move": "2° from a ⟨110⟩ direction", "isotopes_in_r²SCAN": [{"change": "¹⁰B in place of ¹¹B at B#1", "wavenumber_cm⁻¹": 544, "shift_cm⁻¹": 16.5}], "by_method_with_64_sites_and_one_k_point_cm⁻¹": {"r²SCAN": 533, "HSE06": 555, "PBEsol": 538, "RPBE": 538}, "methods'_range_as_%_of_their_mean": 4.1}], "light_atoms_in_r²SCAN": [{"atom": "B#1", "neighbours_Å": {"Si#2": 2.085, "Si#3": 2.153, "Si#4": 2.153, "Si#5": 2.182, "Cr#6": 2.223}, "principal_axes": [{"axis": "-0.56 0.62 0.56", "force_constant_eV/Å²": 15.5, "own_wavenumber_cm⁻¹": 619, "quartiles_cm⁻¹": [650, 650, 650]}, {"axis": "0.71 0.00 0.70", "force_constant_eV/Å²": 9.03, "own_wavenumber_cm⁻¹": 472, "quartiles_cm⁻¹": [420, 530, 530]}, {"axis": "-0.43 -0.79 0.44", "force_constant_eV/Å²": 8.06, "own_wavenumber_cm⁻¹": 446, "quartiles_cm⁻¹": [400, 490, 510]}]}], "bonds_by_method_with_64_sites_and_one_k_point_Å": {"mean from B#1 to Si#2, Si#3 and Si#4": {"r²SCAN": 2.132, "HSE06": 2.131, "PBEsol": 2.114, "RPBE": 2.123}}, "host_crystal": {"primitive_cell_Å": ["0.0000 2.7221 -2.7221", "-2.7221 -2.7221 0.0000", "0.0000 2.7221 2.7221"], "supercell_matrices": {"216 sites": [[-3, -6, -3], [-3, 0, 3], [-3, 0, -3]], "64 sites": [[-2, -4, -2], [-2, 0, 2], [-2, 0, -2]]}}, "run_times": ["r²SCAN relaxation, force constants and local modes, in VASP, in the main cell (217 atoms): 26,414 s on 32 vCPUs (AMD EPYC).", "r²SCAN relaxation and displacements, in VASP, in the small cell (65 atoms): 720 s on 16 vCPUs (Intel Xeon).", "HSE06 relaxation and displacements, in VASP, in the small cell (65 atoms): 2,216 s on 32 vCPUs (AMD EPYC).", "PBEsol relaxation and displacements, in VASP, in the small cell (65 atoms): 758 s on 16 vCPUs (AMD EPYC).", "RPBE relaxation and displacements, in VASP, in the small cell (65 atoms): 264 s on 16 vCPUs (AMD EPYC).", "r²SCAN single point at another spin, in VASP, in the small cell, 2 runs (65 atoms): 86 to 106 s each on 16 vCPUs (AMD EPYC)."]}